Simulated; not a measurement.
{"formula": "Fr2Hg2F7", "space_group": "C2/m", "property": "relaxed structure and formation energy", "method": {"name": "r²SCAN", "program": "dft", "known_error": "On oxides and halides in our tests, it missed measured formation enthalpies by 0.07 eV per atom and volumes by 1% on average."}, "notes": ["The values with spin–orbit coupling rest on a further run, with no atom moved. All the others leave it out.", "The hull is built from a list of measured and predicted phases of these elements, in the same method. Most of those were relaxed by a learned potential and then loosely by DFT, which in a few left the potential's cell as it was.", "The states at the Fermi level are averaged over about 0.1 eV.", "A label such as F1 counts that element's sites, in the structure's order.", "The formation energy is relative to bcc Fr (a calculated form, as the solid has never been made), solid Hg and F₂ molecules.", "Nearly all the compounds of Fr from which the hull is built are copies of like elements' compounds, so a missing competing phase is likelier than usual.", "Francium has no stable isotope, so this crystal is radioactive."], "caution": "Some of these results are doubtful; see the notes after them.", "structure": {"cell": {"a": 15.189, "b": 4.521, "c": 7.297, "beta": 114.71}, "sites": [["Fr", "4i", 0.4105, 0, 0.6414], ["Hg", "4i", 0.1526, 0, 0.9765], ["F", "2a", 0, 0, 0], ["F", "4i", 0.089, 0, 0.6711], ["F", "4i", 0.2156, 0, 0.2834], ["F", "4i", 0.3392, 0, 0.0225]], "relaxed_in": "r²SCAN", "before_relaxation": {"source": "a guess, made by putting other elements into another crystal's structure, with its cell estimated from like compounds, by learned potentials and a fit to DFT's volumes", "space_group": "P-1", "cell": {"a": 4.824, "b": 7.135, "c": 7.422, "alpha": 108.15, "beta": 100.78, "gamma": 90.21}, "sites": [["Fr", "2i", 0.3224, 0.5954, 0.7818], ["Hg", "2i", 0.1859, 0.9791, 0.3004], ["F", "1a", 0, 0, 0], ["F", "2i", 0.1653, 0.6728, 0.1854], ["F", "2i", 0.2209, 0.2885, 0.3975], ["F", "2i", 0.2949, 0.9918, 0.6272]]}}, "values": {"formation_energy_eV_per_atom": -2.007, "energy_above_hull_meV_per_atom": 19, "band_gap_eV": 0.0, "states_at_fermi_level_per_eV_per_atom": 0.29, "unenhanced_sommerfeld_coefficient_mJ_per_K2_per_mol_of_atoms": 0.68, "density_g_per_cm3": 7.15, "volume_Å3_per_atom": 20.69, "magnetic_order": "none", "formation_energy_with_spin_orbit_eV_per_atom": -2.01, "band_gap_with_spin_orbit_eV": 0.0, "states_at_fermi_level_with_spin_orbit_per_eV_per_atom": 0.28, "dimensions_of_bonding": 3, "is_polar": false, "nearest_neighbours_Å": {"Hg–F": 2.02, "Fr–F": 3.02}, "neighbours": {"Fr": "11 F at 3.02 to 3.56 Å [1 more F at 4.18 Å]", "Hg": "6 F (5 at 2.02 to 2.40 and 1 at 2.71 Å)", "F1": "2 Hg at 2.40 Å (180° apart) and 4 Fr at 3.29 Å", "F2": "1 Hg at 2.02 Å and 4 Fr (2 at 3.21 and 2 at 3.47 Å)", "F3": "1 Hg at 2.03 Å and 3 Fr (1 at 3.02 and 2 at 3.16 Å)", "F4": "3 Hg (2 at 2.26 and 1 at 2.71 Å, the nearest two 174° apart) and 2 Fr at 3.38 and 3.56 Å"}, "shortest_distances_of_other_pairs_Å": {"Hg–Hg": 3.62}, "lowest_mixture_of_other_formulas": [{"formula": "FrHgF4", "space_group": "C2/c", "share_of_atoms": 0.545, "formation_energy_eV_per_atom": -1.906, "structure_is_by_analogy": true}, {"formula": "FrHgF3", "space_group": "Pm-3m", "share_of_atoms": 0.455, "formation_energy_eV_per_atom": -2.17, "structure_is_by_analogy": true}], "energy_above_that_mixture_meV_per_atom": 19}, "notes_on_the_results": {"notes": ["DFT reaches this structure both by itself and after a learned potential has taken the relaxation's first steps. No distortion of lower symmetry was looked for, except any that an order of spins or orbitals brings, so the crystal may be unstable against one.", "The crystal's relaxation began in space group P-1 with 11 atoms in the primitive cell, and ended within 0.03 Å of the higher symmetry of space group C2/m.", "Through its 6 F, Hg shares edges with 2 Hg, and corners with 3 Hg (Hg–F–Hg 174 to 180°). That count leaves out Fr.", "No other structure of this formula was found to lie lower.", "Weak moments appear on a coarse mesh of k-points, but the finest leaves only a net 0.14 μB in its cell of 11 atoms, which counts as a trace.", "By the formula's charges, there are holes on its Hg or its anions, which r²SCAN may spread too far. So the real crystal may have moments or a gap, as most other salts with such holes do in our calculations."]}, "run_times": {"relaxation_and_ground_state": ["The learned potential PET-MAD, first guess at the structure, which DFT may not use (11 atoms): 17 s on 4 vCPUs (AMD EPYC).", "r²SCAN single point, 3 runs (11 atoms): from 43 s (80 k-points, light settings) to 71 s (45 k-points, spin-polarised) on 4 vCPUs (Intel Xeon), summing to 3.0 min.", "r²SCAN single point, 54 runs: from 12 s to 1.8 min (both of those: 11 atoms, 80 k-points, spin-polarised, light settings) on 16 vCPUs, summing to 41 min.", "r²SCAN relaxation, 15 runs: from 27 s (11 atoms, 45 k-points, spin-polarised, 2 steps) to 8.3 min (22 atoms, 48 k-points, spin-polarised, 10 steps) on 16 vCPUs, summing to 57 min.", "r²SCAN relaxation, 2 runs (11 atoms, 432 k-points, spin-polarised, 3 steps): 12 to 15 min each on 32 vCPUs (Intel Xeon).", "r²SCAN relaxation, with its SCF unconverged (11 atoms, 432 k-points, spin-polarised): 7.3 min on 16 vCPUs (Intel Xeon).", "r²SCAN single point with band energies (11 atoms, 210 k-points, bands at 514 k-points): 52 s on 16 vCPUs (Intel Xeon).", "r²SCAN single point with density of states (11 atoms, 96 k-points, 768-point k-mesh for the density of states): 24 s on 16 vCPUs (Intel Xeon).", "r²SCAN+SOC single point with density of states (11 atoms, 96 k-points, 768-point k-mesh for the density of states): 6.6 min on 16 vCPUs (Intel Xeon).", "Together these used 45 vCPU-hours."]}}